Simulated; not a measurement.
{"material": "amorphous Si₉₂Ta₈ oxynitride with 38% N", "family": "silicate, aluminate and oxynitride glasses", "design": {"Al": 0, "Mg": 0, "Sr": 0, "La": 0, "Y": 0, "Sc": 0, "Ta": 8, "Ti": 0, "nitrogen": 38}, "nominal_atomic_percent": {"Si": 33.9, "Ta": 2.95, "O": 39.16, "N": 24.0}, "method": "One small cell of this glass, which a learned potential quenched from the melt. r²SCAN in the DFT code relaxed the atoms without spin, in a cell whose volume the potential had set, and HSE06 was run on the result. A gap lies between a cell's highest filled and lowest empty levels at Γ, so tail and defect states count. The formation energy is from the elements' crystals and O₂ and N₂ molecules, with no correction. The quench is many orders of magnitude faster than any real melt's, and the glass has no hydrogen or pores, so a deposited film may be denser or lighter. This composition may crystallise, unmix or lose nitrogen when it is really melted.", "check_against_measurements": "None of these values has been checked against measurements.", "atoms_in_the_cell": {"N": 18, "O": 30, "Si": 26, "Ta": 2}, "shows_crystalline_order": false, "formation_energy_ev_per_atom": -2.087, "r2scan_gap_ev": 1.194, "hse06_gap_ev": 2.15, "relaxation": {"converged": true, "steps": 7, "energy_change_ev": -0.162, "largest_force_left_ev_per_angstrom": 0.045}, "structure_from_the_learned_potential": {"cubic_cell_side_angstrom": 9.974, "positions_angstrom": {"N": [[6.461, 8.943, 2.743], [6.015, 6.598, 0.574], [7.444, 3.407, 4.628], [5.618, 4.174, 6.262], [3.707, 3.702, 3.93], [7.482, 4.154, 0.078], [6.002, 4.196, 2.289], [1.542, 9.155, 3.36], [6.91, 6.463, 3.436], [9.544, 2.744, 0.168], [1.222, 5.17, 7.196], [8.896, 8.478, 4.711], [2.312, 3.08, 9.355], [2.091, 7.854, 0.849], [5.066, 1.804, 9.222], [0.364, 6.785, 2.858], [8.788, 4.548, 2.551], [5.512, 1.556, 3.326]], "O": [[2.218, 7.825, 5.871], [0.364, 9.655, 7.025], [3.223, 6.778, 8.302], [7.519, 2.448, 7.538], [3.51, 5.711, 5.782], [6.323, 8.267, 5.481], [1.463, 0.667, 0.844], [2.435, 5.33, 1.879], [2.255, 0.509, 5.554], [7.516, 0.67, 0.544], [9.095, 8.994, 2.066], [2.799, 0.439, 8.098], [1.2, 4.46, 4.044], [9.471, 7.172, 7.112], [9.241, 5.676, 5.047], [8.34, 4.682, 7.071], [4.449, 9.011, 9.504], [3.722, 9.965, 1.952], [0.187, 5.536, 0.497], [1.479, 2.933, 2.072], [4.738, 4.464, 9.746], [0.945, 2.22, 7.233], [3.908, 2.795, 1.489], [4.124, 9.195, 4.345], [7.86, 9.235, 7.239], [3.165, 3.344, 6.724], [6.949, 0.854, 5.438], [8.094, 1.205, 3.075], [5.223, 9.883, 7.234], [4.323, 7.376, 2.138]], "Si": [[1.227, 2.294, 0.584], [7.025, 1.816, 4.152], [2.171, 9.433, 1.724], [1.861, 3.53, 7.677], [9.592, 5.611, 6.655], [0.01, 8.38, 3.326], [7.163, 3.714, 6.4], [4.875, 9.931, 3.096], [4.392, 0.414, 8.538], [2.525, 6.434, 6.813], [4.007, 2.982, 9.822], [2.551, 9.074, 4.799], [7.263, 4.666, 3.364], [7.809, 0.007, 2.009], [9.194, 8.643, 6.501], [5.929, 7.211, 2.17], [4.101, 4.188, 5.655], [9.891, 5.337, 3.626], [7.282, 7.936, 4.24], [2.314, 4.046, 2.941], [4.823, 3.052, 2.803], [6.537, 9.61, 6.398], [1.261, 6.43, 1.441], [9.075, 4.313, 0.851], [1.609, 0.731, 7.018], [6.049, 4.889, 0.657]], "Ta": [[3.936, 7.347, 0.07], [7.654, 2.3, 9.405]]}}, "structure_relaxed_by_dft": {"cubic_cell_side_angstrom": 9.974, "positions_angstrom": {"N": [[6.46, 8.941, 2.741], [5.97, 6.585, 0.578], [7.408, 3.404, 4.635], [5.585, 4.15, 6.383], [3.739, 3.72, 3.928], [7.517, 4.156, 0.068], [6.016, 4.181, 2.263], [1.544, 9.162, 3.36], [6.883, 6.459, 3.435], [9.572, 2.763, 0.19], [1.208, 5.152, 7.161], [8.891, 8.465, 4.716], [2.31, 3.085, 9.338], [2.114, 7.871, 0.845], [5.025, 1.795, 9.213], [0.378, 6.8, 2.851], [8.792, 4.568, 2.557], [5.51, 1.549, 3.307]], "O": [[2.202, 7.814, 5.865], [0.381, 9.615, 7.029], [3.201, 6.754, 8.297], [7.533, 2.437, 7.573], [3.527, 5.706, 5.786], [6.322, 8.238, 5.493], [1.47, 0.682, 0.85], [2.475, 5.364, 1.851], [2.263, 0.506, 5.566], [7.54, 0.678, 0.555], [9.087, 8.995, 2.066], [2.782, 0.43, 8.106], [1.245, 4.516, 4.02], [9.445, 7.153, 7.111], [9.238, 5.676, 5.035], [8.32, 4.684, 7.073], [4.452, 8.985, 9.506], [3.717, 0.032, 1.942], [0.223, 5.533, 0.5], [1.471, 2.979, 2.065], [4.745, 4.462, 9.725], [0.915, 2.194, 7.253], [3.895, 2.815, 1.485], [4.123, 9.222, 4.355], [7.866, 9.24, 7.241], [3.124, 3.305, 6.69], [6.913, 0.84, 5.435], [8.107, 1.19, 3.098], [5.231, 9.857, 7.259], [4.316, 7.457, 2.126]], "Si": [[1.252, 2.314, 0.589], [7.019, 1.803, 4.151], [2.182, 9.44, 1.729], [1.846, 3.508, 7.649], [9.577, 5.598, 6.646], [0.003, 8.387, 3.331], [7.135, 3.711, 6.417], [4.866, 9.93, 3.088], [4.372, 0.418, 8.527], [2.517, 6.416, 6.799], [3.999, 2.983, 9.813], [2.553, 9.076, 4.802], [7.259, 4.651, 3.357], [7.811, 0.017, 2.016], [9.191, 8.629, 6.509], [5.908, 7.219, 2.168], [4.107, 4.175, 5.684], [9.912, 5.353, 3.622], [7.275, 7.93, 4.242], [2.354, 4.075, 2.926], [4.822, 3.044, 2.791], [6.531, 9.584, 6.402], [1.287, 6.448, 1.439], [9.1, 4.336, 0.866], [1.597, 0.72, 7.018], [6.052, 4.884, 0.631]], "Ta": [[3.941, 7.325, 0.05], [7.723, 2.314, 9.424]]}}, "run_times": ["a learned potential's quench at 7 K/ps in LAMMPS, 4 melts to a run, 4 runs (399 to 402 atoms): 3,895 to 3,968 s each on 4 vCPUs (AMD EPYC).", "a learned potential's quench of 6 small cells in LAMMPS (76 atoms): 192 s on 4 vCPUs (AMD EPYC).", "r²SCAN relaxation, 6 runs (76 to 81 atoms): 36 to 64 s each on 16 vCPUs (Intel Xeon).", "r²SCAN single point, 6 runs (76 to 81 atoms): 7 to 17 s each on 16 vCPUs (Intel Xeon).", "HSE06 single point, 6 runs (76 to 81 atoms): 17 to 34 s each on 16 vCPUs (Intel Xeon)."]}